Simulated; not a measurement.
{"formula": "Ba4GdTc3O12", "space_group": "C2/m", "property": "orbital make-up of the electronic states", "method": {"name": "r²SCAN, with Löwdin's projections of the states", "program": "our DFT code", "known_error": "In our tests on 61 crystals, our DFT code and VASP agreed within 0.05 eV on a centre and 1 point on a share nine times in ten, but another choice of orbitals often changes a share by 10 to 60% of itself, and typically moves a centre by 0.1 eV, or by 0.3 for an early metal's d and 0.7 for a metal's p."}, "notes": ["Our DFT code projects the states on free atoms' orbitals, made orthogonal by Löwdin's method, and our own script averages over energy, so counts and shares are approximate.", "A shell's centre is the mean energy of the middle 80% of its filled states, over all its element's atoms, and its marks are the means around their 10% and 90% points. Its count includes its share of the bonds, so a formally empty shell has one too.", "What a shell has below the lowest energy that is counted, as in the 2s bands of N, O and F, is left out, so its count can be short.", "r²SCAN puts Gd's filled 4f states about 3 eV too high, and its empty ones too low.", "Energies are from the Fermi level, and states are counted down to −12 eV, or −17 for Ba 5p. A shell may have gaps between its marks, so its centre is a mean and needn't be a level. Weight in a distant band can pull a mark far out, and the centre too.", "Densities of states are of both spins, and are converged to about 5%, except beside narrow peaks and in dips. Those at the Fermi level are averaged over about 0.1 eV, so beside a steep edge they take in its tail.", "The rest of the states lies in shells that aren't named, such as most elements' outer s, or in no orbital, as between the atoms. Most metals' empty p shells aren't projected on, so their neighbours' counts and shares take in part of that weight.", "The empty d shell of Ba is projected on for the shares, and not for the counts.", "The d shells of Ba and Gd are wide enough to take in part of the neighbours' states, so their weight in the filled states and at the Fermi level can be too high.", "These states are calculated without spin–orbit coupling, which would split Ba 5p and Gd 4f.", "The remaining notes are on the crystal's structure and ground state.", "Without a U, r²SCAN can turn an insulating oxide or halide with moments into a metal.", "r²SCAN can give a metal moments that are too large, or that the real one lacks, and can choose the wrong order."], "caution": "The crystal's structure or ground state is in some doubt; see the notes after the results.", "structure": {"cell": {"a": 10.338, "b": 5.925, "c": 10.248, "beta": 107.74}, "sites": [["Ba", "4i", 0.1327, 0, 0.3958], ["Ba", "4i", 0.2852, 0, 0.8458], ["Gd", "2a", 0, 0, 0], ["Tc", "2d", 0, 0.5, 0.5], ["Tc", "4i", 0.4042, 0, 0.2381], ["O", "4i", 0.2098, 0, 0.1488], ["O", "4i", 0.3933, 0, 0.6359], ["O", "8j", 0.0622, 0.2664, 0.8746], ["O", "8j", 0.1225, 0.2678, 0.6218]], "relaxed_in": "r²SCAN", "starting_structure": "a guess, made by putting other elements into another crystal's structure, and relaxing or resizing it with learned potentials"}, "values": {"filled_shells": {"Ba 5p": {"electrons_per_atom": 5.9, "centre_eV": -12.41, "lower_mark_eV": -12.6, "upper_mark_eV": -11.8}, "Gd 5d": {"electrons_per_atom": 1.3, "centre_eV": -4.02, "lower_mark_eV": -6.0, "upper_mark_eV": -1.3}, "Gd 4f": {"electrons_per_atom": 7.1, "centre_eV": -3.22, "lower_mark_eV": -3.9, "upper_mark_eV": -2.4}, "Tc 4d": {"electrons_per_atom": 4.7, "centre_eV": -4.02, "lower_mark_eV": -6.2, "upper_mark_eV": -0.3}, "O 2p": {"electrons_per_atom": 5.0, "centre_eV": -3.67, "lower_mark_eV": -5.8, "upper_mark_eV": -1.9}}, "states_at_the_fermi_level_per_eV_per_atom": 0.2, "mean_states_per_eV_per_atom_in_ranges_from_the_fermi_level": {"−1.5 to 0 eV": 0.27, "−0.3 to 0 eV": 0.46, "0 to 0.3 eV": 0.16, "0 to 1.5 eV": 0.084}, "shares_at_the_fermi_level_percent": {"Tc 4d": 57, "O 2p": 36, "Ba 5d": 3, "Gd 4f": 1, "Gd 5d": 1, "the rest": 2}, "states_at_the_fermi_level_per_eV_per_atom_of_its_element": {"Ba 5d": 0.031, "Gd 5d": 0.025, "Gd 4f": 0.028, "Tc 4d": 0.78, "O 2p": 0.12}}, "ground_state": {"method": "r²SCAN", "program": "our DFT code", "energy_above_hull_meV_per_atom": 24, "magnetic_order": "antiferromagnetic", "kind_of_order_is_decided_in_this_method": false}, "notes_on_the_results": {"notes": ["Within 1.5 eV of the Fermi level the density of states, per eV and atom and averaged over about 0.1 eV, is highest (0.80) at −0.35 eV. It stays above half of that from −0.47 to −0.12 eV. Unaveraged, it is under 0.002, as in a gap or a very light band, from about +0.32 to +0.97 eV.", "The remaining notes are on the crystal's structure and ground state.", "The crystal's relaxation began in space group R-3m with 20 atoms in the primitive cell, and didn't keep that symmetry.", "The magnetic order is undecided, since the lowest states are too close to rank with confidence.", "The magnetic order is in doubt, since the runs that ranked the orders may have filled the orbitals differently.", "The ground state's Fermi level lies about 0.3 eV below a gap of about 0.7 eV, with 2 holes between them for every 40 atoms."]}, "run_times": {"this_property": ["Our DFT code, r²SCAN single point with density of states, 2 runs (40 atoms, 96 k-points, 539-point k-mesh for the density of states, spin-polarised): 12 to 18 min each on 16 vCPUs (Intel Xeon).", "Of these, the runs added for the analysis of the shells (methods run: r²SCAN) used 4.8 vCPU-hours.", "Of these, the runs added for the analysis of the Fermi level (methods run: r²SCAN) used 3.3 vCPU-hours.", "A calculation may also rest on runs that weren't added for it."]}}